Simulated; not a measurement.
{"series": "Pairs of B on a site of Si with a defect on a site of Si in orthorhombic Si2N2O, at the charge -2", "what_changes": "the partner", "about": "These values are gathered from the members' own records, and the series may have further members that aren't given here. A pair of members is compared in the methods that have both. The methods disagree on it if two put it in opposite orders, each by more than any stated margin, and it's otherwise too close to tell if one is within that margin. Signs are counted likewise. A percentage is null where the mean size is within the margin. Agreement between methods doesn't show that they're right.", "quantities": [{"quantity": "the relaxation volume with the Fermi level tied to the valence band's edge, in Å³", "methods_and_checks": ["Plane-wave PAW DFT, from supercells' stresses, with each method on its own lattice. Against measurements, and as a share of their mean size, HSE06 missed the volumes of 12 dopants in Si, Ge, GaAs and diamond by 20% on average, the pressure shifts of 16 levels in Si, Ge, GaAs and InP by 19%, and the traceless dipoles of 6 defects in Si and diamond by 26%, with every clear sign right. Most of those levels' shifts are largely the band's own. No other host was checked, and so no oxide or nitride."], "members": [{"member": "B on a site of Si", "note": "In the search this pair lay above its separated parts at every Fermi level, so it isn't bound, and would last only while they can't move.", "HSE06": -13.9, "DD-r²SCAN": -12.8, "r²SCAN": -12.2}, {"member": "P on a site of Si", "note": "In the search this pair lay above its separated parts at every Fermi level, so it isn't bound, and would last only while they can't move.", "HSE06": 0.0, "DD-r²SCAN": 0.7, "r²SCAN": 2.3}], "agreement": {"margin": 0.7, "all methods": {"on_each_member's_sign": {"agree": 1, "disagree": 0, "too_close_to_tell": 1}, "on_each_pair's_order": {"agree": 1, "disagree": 0}}, "DD-r²SCAN against HSE06": {"on_each_member's_sign": {"agree": 1, "disagree": 0, "too_close_to_tell": 1}, "on_each_pair's_order": {"agree": 1, "disagree": 0}, "mean_difference": 0.9, "mean_absolute_difference_as_percent_of_the_mean_size": 12.9, "mean_absolute_difference_in_changes_between_members_as_percent_of_their_mean_size": 2.9}, "r²SCAN against HSE06": {"on_each_member's_sign": {"agree": 1, "disagree": 0, "too_close_to_tell": 1}, "on_each_pair's_order": {"agree": 1, "disagree": 0}, "mean_difference": 2.0, "mean_absolute_difference_as_percent_of_the_mean_size": 28.8, "mean_absolute_difference_in_changes_between_members_as_percent_of_their_mean_size": 4.3}}}]}